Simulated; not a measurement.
{"material": "P6₃/m Ca₅P₃O₁₂F(11-20) on P-3m1 La₂O₂S(0001)", "family": "junctions of semiconductors and insulators", "design": {"substrate": "La2O2S", "film": "Ca5P3O12F", "fit": 1}, "method": "One abrupt interface between two stoichiometric slabs in vacuum, at 0 K, with the film strained to the substrate. Indices are on the axes of each space group's standard setting. Each crystal was relaxed beforehand in r²SCAN+rVV10 in VASP. The learned potential PET-MAD ranked its faces and endings, and with D3 chose the arrangement, and but for magnetic metals and some other magnets set the film's thinning and inner displacements and each slab's far face, which DFT holds as they are. r²SCAN+rVV10 in our DFT code (PAW, 480 eV, dipole correction) relaxed up to 6 Å on each side of the interface, and the same atoms of each slab alone, for up to three pairs of endings. The values are those of the pair with the highest work of separation less the cost of its two cuts, which is the potential's less what the bare slabs gain in DFT. Band edges are those of the unstrained bulk crystals in HSE06, plus any spin–orbit shift from r²SCAN in VASP, lined up by the atoms' potentials in each slab's middle, and followed to the interface along any field there.", "check_against_measurements": {"summary": "The valence offsets were compared with published measurements on 103 pairs, whatever face was measured, and the conduction offsets on 40, many of them derived from measured gaps. They were 0.91 and 0.93 eV off (root mean square). Half of the valence offsets were within 0.38 eV, but 19 missed by over 1 eV, and the worst by 3.9 eV. Sorted afterwards, those with a face that is said to be made neutral by a partly filled plane, or with a warning of a field, did no better than predicting no change, and those with a gap of over 6 eV were about 1.2 eV off. The work and the dipole are unchecked. About a fifth of the library was added after this comparison: most of its magnets, ordered alloys and semimetals, every crystal of over 24 atoms, and those with Pr, Nd or a noble gas.", "properties": {"valence offset": {"bar": "missed, with a mean error in a change of 0.92 eV, against a bar of 0.35 and 1.76 for predicting no change", "least_change_taken_as_resolved": "0.95 eV"}, "conduction offset": {"bar": "missed, with a mean error in a change of 0.70 eV, against a bar of 0.35 and 1.42 for predicting no change", "least_change_taken_as_resolved": "0.95 eV"}}}, "warnings": ["Only those faces of Ca₅P₃O₁₂F that have small cells were tried, so it may have one of lower energy.", "Nothing tests how far the two crystals would react in time, or whether this interface could be grown. Other faces, endings or oxygen contents can give very different values."], "caution": "Some of these results are doubtful; see the notes after them.", "substrate": {"formula": "La2O2S", "space_group": "P-3m1", "lattice_lengths_A": [4.042, 4.042, 6.931], "face": "(0001)", "cells_in_the_ending": 1, "outer_planes_before_relaxing": "O, La at 0.6 Å, S at 2.6 Å", "on_the_relaxed_bare_face": "each element's outermost atom lies at a depth of 0.0 Å for O, 0.6 Å for La and 2.5 Å for S", "hse06_gap_eV": 4.08, "r2scan_rvv10_gap_without_spin_orbit_coupling_eV": 3.34, "spin_orbit_coupling_included": true, "bare_ionisation_energy_eV": 5.58, "bare_electron_affinity_eV": 1.49}, "film": {"formula": "Ca5P3O12F", "space_group": "P6_3/m", "lattice_lengths_A": [9.32, 9.32, 6.859], "face": "(11-20)", "cells_in_the_ending": 1, "outer_planes_before_relaxing": "Ca₂OF, O₄ at 1.1 Å, Ca₂PO at 1.4 Å, PO₂ at 1.9 Å (the cut goes through a plane of Ca₄O₂F₂, and leaves it partly filled, with Ca₂OF)", "on_the_relaxed_bare_face": "each element's outermost atom lies at a depth of 0.0 Å for O, 0.5 Å for F, 0.7 Å for Ca and 1.3 Å for P", "note": "The lattice lengths are the unstrained crystal's, and the bare levels the strained film's.", "hse06_gap_eV": 7.54, "r2scan_rvv10_gap_without_spin_orbit_coupling_eV": 6.38, "spin_orbit_coupling_included": false, "bare_ionisation_energy_eV": 7.15, "bare_electron_affinity_eV": -0.39}, "fit": "1 cell of Ca₅P₃O₁₂F(11-20) on 8 of La₂O₂S(0001), with [0001] along [1-100], in 113.2 Å² and 288 atoms; the film is strained by +2.1% and +0.2% in the plane and −0.7% along its normal", "values": {"valence_offset_eV": -2.27, "conduction_offset_eV": 1.19, "work_of_separation_J_per_m2": 0.74, "shortest_distance_across_A": 2.15, "interface_dipole_eV": -0.7, "alignment": "straddling (type I), with the lower conduction edge in La₂O₂S and the higher valence edge in La₂O₂S"}, "standard_errors": {}, "definitions": {"valence_offset_eV": "The film's valence edge less the substrate's.", "conduction_offset_eV": "The film's conduction edge less the substrate's.", "work_of_separation_J_per_m2": "The energy to part the interface into two relaxed slabs, with the film still strained.", "shortest_distance_across_A": "The shortest distance between an atom of the substrate and one of the film.", "interface_dipole_eV": "How far joining raises the film's levels against the substrate's, from where a common vacuum level puts them."}, "search": ["the learned potential PET-MAD, with D3's dispersion, relaxed 32 placings, and has a work of separation of 0.88 J/m² for this one", "La₂O₂S ends, before relaxing and in one cell of its face, in O, La at 0.6 Å, S at 2.6 Å", "Ca₅P₃O₁₂F ends, before relaxing and in one cell of its face, in Ca₂OF, O₄ at 1.1 Å, Ca₂PO at 1.4 Å, PO₂ at 1.9 Å (the cut goes through a plane of Ca₄O₂F₂, and leaves it partly filled, with Ca₂OF)"], "other_endings": [], "bonding": "shortest distance across 2.15 Å (Ca–O, the film's atom first); contacts within 1.17 times their covalent radii and 0.7 Å of both atoms' shortest: Ca–O 2.6 per nm² at 2.15–2.47 Å, F–La 0.9 per nm² at 2.51 Å, O–La 7.1 per nm² at 2.64–3.10 Å, P–La 0.9 per nm² at 3.43 Å", "structure": {"cell_A": [[0.0, 7.002, 0.0], [-16.17, 0.0, 0.0], [0.0, 0.0, 53.76]], "symbols": "O La S La O O La S La O O La S La O O La S La O O La S La O O La S La O O La S La O O La S La O O La S La O O La S La O O La S La O O La S La O O La S La O O La S La O O La S La O O La S La O O La S La O O La S La O O La S La O O La S La O O La S La O O La S La O O La S La O O La S La O O Ca Ca F O O O O P Ca Ca O P O O O O O O P Ca Ca P O O O O O O P O Ca Ca P O O O O O Ca Ca Ca Ca F F O O O O O P Ca Ca O P O O O O O O P Ca Ca P O O O O O O P O Ca Ca P O O O O O Ca Ca Ca Ca F F O O O O O P Ca Ca O P O O O O O O P Ca Ca P O O O O O O P O Ca Ca P O O O O O Ca Ca Ca Ca F F O O O O O P Ca Ca O P O O O O O O P Ca Ca P O O O O O O P O Ca Ca P O O O O Ca Ca F O", "substrate_atoms": 120, "positions_from_the_learned_potential_A": [[-12.13, 2.33, 7.31], [-10.11, 1.16, 7.88], [-12.13, 0.0, 9.84], [-12.13, 2.33, 11.8], [-10.11, 1.17, 12.43], [-12.13, 2.33, 14.21], [-10.11, 1.17, 14.85], [-12.13, 0.0, 16.79], [-12.13, 2.33, 18.73], [-10.11, 1.17, 19.37], [-12.13, 2.33, 21.15], [-10.11, 1.15, 21.81], [-12.14, 6.98, 23.76], [-12.16, 2.02, 26.14], [-10.03, 0.72, 26.58], [-14.15, 5.83, 7.31], [-12.13, 4.66, 7.88], [-14.15, 3.5, 9.84], [-14.16, 5.83, 11.8], [-12.13, 4.67, 12.43], [-14.15, 5.83, 14.21], [-12.13, 4.67, 14.85], [-14.15, 3.5, 16.79], [-14.15, 5.83, 18.73], [-12.13, 4.67, 19.37], [-14.15, 5.83, 21.15], [-12.13, 4.65, 21.81], [-14.18, 3.41, 23.76], [-14.26, 5.68, 25.6], [-12.13, 4.68, 26.21], [-8.09, 2.33, 7.31], [-6.07, 1.16, 7.88], [-8.09, 0.0, 9.84], [-8.09, 2.33, 11.8], [-6.06, 1.17, 12.43], [-8.08, 2.33, 14.21], [-6.06, 1.17, 14.85], [-8.08, 0.0, 16.79], [-8.08, 2.33, 18.73], [-6.06, 1.17, 19.37], [-8.08, 2.33, 21.15], [-6.08, 1.19, 21.79], [-8.08, 0.02, 23.72], [-8.01, 2.34, 25.79], [-5.92, 1.36, 26.26], [-10.11, 5.83, 7.31], [-8.09, 4.66, 7.88], [-10.11, 3.5, 9.84], [-10.11, 5.83, 11.8], [-8.08, 4.67, 12.43], [-10.11, 5.83, 14.21], [-8.08, 4.67, 14.85], [-10.11, 3.5, 16.79], [-10.11, 5.83, 18.73], [-8.08, 4.67, 19.37], [-10.11, 5.83, 21.15], [-8.08, 4.66, 21.8], [-10.13, 3.34, 23.76], [-10.07, 5.64, 25.58], [-7.99, 4.6, 26.08], [-4.05, 2.33, 7.31], [-2.03, 1.16, 7.88], [-4.05, 0.0, 9.84], [-4.05, 2.33, 11.8], [-2.02, 1.17, 12.43], [-4.04, 2.33, 14.21], [-2.02, 1.17, 14.85], [-4.04, 0.0, 16.79], [-4.04, 2.33, 18.73], [-2.02, 1.17, 19.37], [-4.04, 2.33, 21.15], [-2.03, 1.2, 21.77], [-4.11, 0.1, 23.65], [-3.99, 2.52, 25.82], [-1.93, 1.31, 26.12], [-6.07, 5.83, 7.31], [-4.05, 4.66, 7.88], [-6.07, 3.5, 9.84], [-6.07, 5.83, 11.8], [-4.04, 4.67, 12.43], [-6.06, 5.83, 14.21], [-4.04, 4.67, 14.85], [-6.06, 3.5, 16.79], [-6.06, 5.83, 18.73], [-4.04, 4.67, 19.37], [-6.06, 5.83, 21.15], [-4.05, 4.68, 21.79], [-6.02, 3.54, 23.72], [-6.1, 5.92, 25.69], [-3.96, 5.0, 26.36], [-0.01, 2.33, 7.31], [-14.15, 1.16, 7.88], [-0.0, 0.0, 9.84], [-0.01, 2.33, 11.8], [-14.15, 1.17, 12.43], [-16.17, 2.33, 14.21], [-14.15, 1.17, 14.85], [0.0, 0.0, 16.79], [-16.17, 2.33, 18.73], [-14.15, 1.17, 19.37], [-16.17, 2.33, 21.15], [-14.14, 1.16, 21.79], [-16.13, 0.04, 23.67], [-16.11, 2.33, 25.82], [-14.14, 0.81, 26.31], [-2.03, 5.83, 7.31], [-0.01, 4.66, 7.88], [-2.03, 3.5, 9.84], [-2.03, 5.83, 11.8], [-0.0, 4.67, 12.43], [-2.02, 5.83, 14.21], [-0.0, 4.67, 14.85], [-2.02, 3.5, 16.79], [-2.02, 5.83, 18.73], [-0.0, 4.67, 19.37], [-2.02, 5.83, 21.15], [-0.01, 4.66, 21.78], [-2.02, 3.55, 23.71], [-2.11, 6.1, 25.39], [-0.35, 4.82, 26.35], [-16.05, 6.81, 46.45], [-12.25, 1.22, 45.76], [-1.59, 1.11, 45.68], [-7.07, 3.18, 45.93], [-10.64, 6.81, 45.56], [-4.72, 5.68, 45.35], [-3.96, 1.12, 45.31], [-13.77, 6.79, 45.3], [-15.3, 6.72, 45.13], [-5.05, 3.34, 45.01], [-8.87, 3.2, 44.72], [-11.23, 3.14, 44.91], [-3.9, 6.73, 44.6], [-2.4, 6.4, 44.46], [-1.5, 3.08, 44.57], [-15.8, 0.97, 44.28], [-15.61, 5.5, 44.25], [-8.91, 5.46, 44.28], [-8.93, 0.95, 44.11], [-9.83, 6.7, 44.28], [-6.83, 6.67, 43.81], [-15.29, 3.3, 43.67], [-12.07, 3.16, 43.6], [-13.05, 4.32, 43.47], [-12.95, 1.88, 43.65], [-6.28, 1.98, 43.38], [-6.27, 4.47, 43.24], [-4.5, 6.81, 43.17], [-3.61, 3.39, 43.14], [-2.08, 3.15, 43.16], [-10.74, 6.63, 43.01], [-13.14, 6.58, 42.81], [-0.91, 6.58, 42.65], [-6.72, 3.18, 42.53], [-8.25, 3.19, 42.34], [-1.35, 4.26, 42.37], [-1.83, 1.83, 42.38], [-11.11, 3.14, 42.38], [-7.98, 6.66, 41.8], [-4.22, 1.44, 41.56], [-9.68, 1.39, 41.57], [-9.71, 4.93, 41.52], [-4.35, 4.97, 41.54], [-15.05, 6.62, 41.53], [-15.05, 3.04, 41.48], [-5.97, 3.12, 41.19], [-2.8, 6.63, 40.79], [-12.28, 5.4, 40.76], [-12.31, 0.89, 40.78], [-5.7, 6.67, 40.65], [-7.23, 6.66, 40.45], [-13.05, 3.15, 40.47], [-0.86, 3.15, 40.34], [-3.2, 3.16, 40.21], [-11.85, 6.66, 39.98], [-10.31, 6.67, 39.93], [-9.6, 3.16, 39.89], [-7.67, 0.9, 39.67], [-7.69, 5.41, 39.68], [-0.97, 5.41, 39.57], [-0.96, 0.9, 39.57], [-1.87, 6.65, 39.56], [-15.0, 6.65, 39.27], [-7.06, 3.16, 39.19], [-4.01, 3.16, 38.89], [-4.92, 4.4, 38.88], [-4.92, 1.91, 38.88], [-14.39, 1.91, 38.79], [-14.36, 4.41, 38.77], [-12.46, 6.65, 38.56], [-11.75, 3.14, 38.52], [-10.2, 3.16, 38.48], [-2.68, 6.65, 38.25], [-5.03, 6.66, 38.12], [-9.0, 6.66, 37.98], [-14.83, 3.15, 38.0], [-0.18, 3.14, 37.81], [-9.73, 4.4, 37.7], [-9.75, 1.91, 37.69], [-3.07, 3.16, 37.68], [-16.06, 6.65, 37.18], [-12.37, 1.4, 36.91], [-1.6, 1.4, 36.91], [-1.58, 4.9, 36.91], [-12.39, 4.9, 36.92], [-6.98, 6.66, 36.92], [-6.99, 3.16, 36.91], [-14.08, 3.16, 36.65], [-10.9, 6.65, 36.15], [-4.24, 5.41, 36.12], [-4.21, 0.9, 36.13], [-13.78, 6.67, 36.02], [-15.31, 6.66, 35.83], [-4.96, 3.15, 35.85], [-8.94, 3.15, 35.71], [-11.29, 3.16, 35.58], [-3.77, 6.66, 35.35], [-2.22, 6.67, 35.31], [-1.51, 3.16, 35.26], [-15.75, 0.9, 35.04], [-15.77, 5.41, 35.05], [-9.05, 5.41, 34.94], [-9.05, 0.9, 34.95], [-9.96, 6.65, 34.94], [-6.91, 6.65, 34.64], [-15.14, 3.16, 34.56], [-12.1, 3.16, 34.26], [-13.0, 4.4, 34.26], [-13.01, 1.91, 34.25], [-6.3, 1.91, 34.16], [-6.28, 4.41, 34.15], [-4.37, 6.65, 33.94], [-3.66, 3.14, 33.89], [-2.11, 3.16, 33.85], [-10.76, 6.65, 33.62], [-13.11, 6.66, 33.49], [-0.92, 6.66, 33.35], [-6.74, 3.15, 33.38], [-8.26, 3.18, 33.12], [-1.67, 4.39, 33.04], [-1.67, 1.9, 33.06], [-11.18, 3.15, 33.02], [-8.01, 6.67, 32.61], [-4.3, 1.39, 32.3], [-9.64, 1.45, 32.31], [-9.72, 4.95, 32.2], [-4.28, 4.87, 32.33], [-15.05, 6.54, 32.3], [-15.09, 3.12, 32.3], [-5.96, 3.14, 32.03], [-2.85, 6.61, 31.45], [-12.12, 5.36, 31.31], [-12.49, 0.84, 31.56], [-5.74, 6.58, 31.42], [-7.28, 6.63, 31.25], [-13.07, 3.12, 31.37], [-0.87, 3.05, 31.1], [-3.21, 3.14, 30.82], [-11.87, 6.76, 30.66], [-10.34, 6.96, 30.61], [-9.7, 3.26, 30.49], [-7.69, 0.91, 30.5], [-7.78, 5.4, 30.51], [-0.96, 5.34, 30.25], [-0.88, 0.79, 30.42], [-1.85, 6.61, 30.27], [-14.91, 6.79, 30.11], [-7.08, 3.15, 30.03], [-4.11, 3.04, 29.56], [-5.01, 4.3, 29.54], [-5.03, 1.81, 29.73], [-14.3, 2.01, 29.67], [-14.37, 4.47, 29.62], [-12.54, 6.79, 29.28], [-11.25, 2.72, 28.57], [-9.89, 3.34, 28.95], [-2.65, 6.57, 28.94], [-4.95, 6.59, 29.11], [-8.99, 6.99, 28.7], [-14.8, 3.18, 28.84], [-0.15, 3.05, 28.67], [-9.96, 4.82, 28.47], [-8.69, 2.59, 28.33], [-3.27, 2.91, 28.29], [-1.72, 4.56, 28.15], [-12.33, 4.76, 28.37], [-6.86, 6.43, 28.0], [-14.13, 3.31, 27.45]], "relaxed_positions_A": [[-12.13, 2.33, 7.31], [-10.11, 1.16, 7.88], [-12.13, 0.0, 9.84], [-12.13, 2.33, 11.8], [-10.11, 1.17, 12.43], [-12.13, 2.33, 14.21], [-10.11, 1.17, 14.85], [-12.13, 0.0, 16.79], [-12.13, 2.33, 18.73], [-10.11, 1.17, 19.37], [-12.13, 2.33, 21.15], [-10.11, 1.16, 21.79], [-12.14, 6.98, 23.76], [-12.17, 2.07, 26.05], [-10.03, 0.76, 26.56], [-14.15, 5.83, 7.31], [-12.13, 4.66, 7.88], [-14.15, 3.5, 9.84], [-14.16, 5.83, 11.8], [-12.13, 4.67, 12.43], [-14.15, 5.83, 14.21], [-12.13, 4.67, 14.85], [-14.15, 3.5, 16.79], [-14.15, 5.83, 18.73], [-12.13, 4.67, 19.37], [-14.15, 5.83, 21.15], [-12.13, 4.65, 21.8], [-14.16, 3.4, 23.77], [-14.25, 5.69, 25.58], [-12.12, 4.67, 26.21], [-8.09, 2.33, 7.31], [-6.07, 1.16, 7.88], [-8.09, 0.0, 9.84], [-8.09, 2.33, 11.8], [-6.06, 1.17, 12.43], [-8.08, 2.33, 14.21], [-6.06, 1.17, 14.85], [-8.08, 0.0, 16.79], [-8.08, 2.33, 18.73], [-6.06, 1.17, 19.37], [-8.08, 2.33, 21.15], [-6.07, 1.19, 21.78], [-8.07, 0.03, 23.72], [-8.02, 2.34, 25.78], [-5.92, 1.34, 26.29], [-10.11, 5.83, 7.31], [-8.09, 4.66, 7.88], [-10.11, 3.5, 9.84], [-10.11, 5.83, 11.8], [-8.08, 4.67, 12.43], [-10.11, 5.83, 14.21], [-8.08, 4.67, 14.85], [-10.11, 3.5, 16.79], [-10.11, 5.83, 18.73], [-8.08, 4.67, 19.37], [-10.11, 5.83, 21.15], [-8.08, 4.66, 21.79], [-10.14, 3.33, 23.78], [-10.07, 5.67, 25.55], [-8.02, 4.61, 26.08], [-4.05, 2.33, 7.31], [-2.03, 1.16, 7.88], [-4.05, 0.0, 9.84], [-4.05, 2.33, 11.8], [-2.02, 1.17, 12.43], [-4.04, 2.33, 14.21], [-2.02, 1.17, 14.85], [-4.04, 0.0, 16.79], [-4.04, 2.33, 18.73], [-2.02, 1.17, 19.37], [-4.04, 2.33, 21.15], [-2.03, 1.2, 21.76], [-4.12, 0.11, 23.66], [-3.99, 2.5, 25.81], [-1.94, 1.3, 26.11], [-6.07, 5.83, 7.31], [-4.05, 4.66, 7.88], [-6.07, 3.5, 9.84], [-6.07, 5.83, 11.8], [-4.04, 4.67, 12.43], [-6.06, 5.83, 14.21], [-4.04, 4.67, 14.85], [-6.06, 3.5, 16.79], [-6.06, 5.83, 18.73], [-4.04, 4.67, 19.37], [-6.06, 5.83, 21.15], [-4.05, 4.67, 21.78], [-6.01, 3.53, 23.75], [-6.1, 5.91, 25.66], [-3.95, 5.02, 26.4], [-0.01, 2.33, 7.31], [-14.15, 1.16, 7.88], [-0.0, 0.0, 9.84], [-0.01, 2.33, 11.8], [-14.15, 1.17, 12.43], [-16.17, 2.33, 14.21], [-14.15, 1.17, 14.85], [0.0, 0.0, 16.79], [-16.17, 2.33, 18.73], [-14.15, 1.17, 19.37], [-16.17, 2.33, 21.15], [-14.13, 1.16, 21.78], [-16.12, 0.04, 23.67], [-16.12, 2.33, 25.78], [-14.14, 0.83, 26.29], [-2.03, 5.83, 7.31], [-0.01, 4.66, 7.88], [-2.03, 3.5, 9.84], [-2.03, 5.83, 11.8], [0.0, 4.67, 12.43], [-2.02, 5.83, 14.21], [0.0, 4.67, 14.85], [-2.02, 3.5, 16.79], [-2.02, 5.83, 18.73], [0.0, 4.67, 19.37], [-2.02, 5.83, 21.15], [-0.0, 4.66, 21.77], [-2.01, 3.55, 23.72], [-2.11, 6.08, 25.36], [-0.34, 4.83, 26.35], [-16.04, 6.81, 46.46], [-12.24, 1.22, 45.77], [-1.58, 1.11, 45.69], [-7.06, 3.18, 45.93], [-10.63, 6.81, 45.57], [-4.71, 5.68, 45.35], [-3.95, 1.12, 45.32], [-13.76, 6.79, 45.3], [-15.29, 6.72, 45.14], [-5.04, 3.34, 45.01], [-8.86, 3.2, 44.72], [-11.22, 3.14, 44.92], [-3.89, 6.73, 44.61], [-2.38, 6.4, 44.47], [-1.49, 3.08, 44.58], [-15.78, 0.96, 44.29], [-15.6, 5.5, 44.25], [-8.9, 5.46, 44.28], [-8.92, 0.95, 44.12], [-9.82, 6.7, 44.29], [-6.82, 6.67, 43.82], [-15.27, 3.3, 43.68], [-12.06, 3.16, 43.6], [-13.04, 4.32, 43.48], [-12.94, 1.88, 43.66], [-6.27, 1.98, 43.39], [-6.26, 4.47, 43.25], [-4.49, 6.81, 43.17], [-3.6, 3.39, 43.15], [-2.07, 3.15, 43.16], [-10.73, 6.62, 43.02], [-13.13, 6.57, 42.82], [-0.9, 6.58, 42.65], [-6.71, 3.18, 42.54], [-8.24, 3.19, 42.35], [-1.34, 4.26, 42.37], [-1.81, 1.82, 42.39], [-11.1, 3.14, 42.39], [-7.97, 6.66, 41.81], [-4.21, 1.44, 41.56], [-9.67, 1.39, 41.57], [-9.69, 4.92, 41.53], [-4.34, 4.96, 41.54], [-15.03, 6.62, 41.54], [-15.04, 3.03, 41.49], [-5.95, 3.12, 41.2], [-2.79, 6.63, 40.8], [-12.27, 5.39, 40.77], [-12.3, 0.89, 40.78], [-5.69, 6.67, 40.65], [-7.22, 6.66, 40.46], [-13.04, 3.15, 40.48], [-0.84, 3.15, 40.34], [-3.19, 3.16, 40.21], [-11.84, 6.65, 39.98], [-10.3, 6.66, 39.94], [-9.58, 3.16, 39.89], [-7.65, 0.9, 39.67], [-7.68, 5.41, 39.68], [-0.96, 5.41, 39.57], [-0.95, 0.9, 39.58], [-1.86, 6.65, 39.57], [-14.99, 6.65, 39.27], [-7.05, 3.16, 39.19], [-4.0, 3.16, 38.9], [-4.91, 4.4, 38.89], [-4.91, 1.91, 38.89], [-14.37, 1.91, 38.79], [-14.35, 4.4, 38.78], [-12.45, 6.65, 38.57], [-11.73, 3.14, 38.52], [-10.19, 3.15, 38.48], [-2.67, 6.65, 38.25], [-5.02, 6.66, 38.12], [-8.99, 6.66, 37.99], [-14.81, 3.15, 38.01], [-0.17, 3.14, 37.81], [-9.72, 4.4, 37.71], [-9.74, 1.91, 37.7], [-3.06, 3.16, 37.68], [-16.05, 6.65, 37.18], [-12.36, 1.4, 36.92], [-1.59, 1.4, 36.92], [-1.57, 4.9, 36.92], [-12.37, 4.9, 36.92], [-6.97, 6.66, 36.92], [-6.98, 3.16, 36.91], [-14.07, 3.16, 36.65], [-10.89, 6.65, 36.16], [-4.23, 5.41, 36.13], [-4.2, 0.9, 36.14], [-13.77, 6.67, 36.03], [-15.3, 6.66, 35.83], [-4.95, 3.15, 35.85], [-8.93, 3.15, 35.72], [-11.28, 3.16, 35.58], [-3.76, 6.65, 35.36], [-2.21, 6.66, 35.31], [-1.5, 3.16, 35.27], [-15.74, 0.9, 35.05], [-15.76, 5.41, 35.06], [-9.04, 5.41, 34.95], [-9.04, 0.9, 34.95], [-9.94, 6.65, 34.94], [-6.9, 6.65, 34.65], [-15.13, 3.16, 34.56], [-12.09, 3.16, 34.27], [-12.99, 4.4, 34.26], [-13.0, 1.91, 34.26], [-6.29, 1.91, 34.17], [-6.27, 4.4, 34.15], [-4.36, 6.65, 33.94], [-3.65, 3.14, 33.9], [-2.1, 3.15, 33.85], [-10.75, 6.65, 33.63], [-13.1, 6.66, 33.49], [-0.91, 6.66, 33.36], [-6.73, 3.15, 33.38], [-8.25, 3.17, 33.15], [-1.65, 4.39, 33.06], [-1.65, 1.9, 33.08], [-11.16, 3.15, 33.04], [-7.99, 6.68, 32.62], [-4.29, 1.38, 32.27], [-9.62, 1.46, 32.28], [-9.7, 4.95, 32.18], [-4.27, 4.87, 32.3], [-15.04, 6.55, 32.33], [-15.06, 3.11, 32.32], [-5.97, 3.14, 32.04], [-2.81, 6.6, 31.5], [-12.11, 5.36, 31.37], [-12.47, 0.84, 31.58], [-5.73, 6.59, 31.42], [-7.26, 6.63, 31.25], [-13.04, 3.1, 31.32], [-0.84, 3.05, 31.1], [-3.2, 3.13, 30.85], [-11.86, 6.74, 30.68], [-10.34, 6.94, 30.63], [-9.67, 3.25, 30.53], [-7.69, 0.9, 30.49], [-7.78, 5.38, 30.53], [-0.94, 5.34, 30.26], [-0.86, 0.79, 30.44], [-1.84, 6.61, 30.29], [-14.91, 6.78, 30.11], [-7.07, 3.15, 30.01], [-4.1, 3.03, 29.58], [-4.99, 4.3, 29.58], [-5.01, 1.8, 29.76], [-14.31, 1.99, 29.67], [-14.35, 4.45, 29.64], [-12.54, 6.76, 29.32], [-11.28, 2.72, 28.65], [-9.91, 3.34, 28.99], [-2.64, 6.58, 28.98], [-4.95, 6.59, 29.03], [-9.01, 7.01, 28.68], [-14.81, 3.19, 28.84], [-0.16, 3.07, 28.69], [-9.98, 4.82, 28.52], [-8.71, 2.59, 28.35], [-3.26, 2.91, 28.32], [-1.73, 4.57, 28.14], [-12.33, 4.75, 28.35], [-6.89, 6.4, 28.0], [-14.14, 3.33, 27.46]], "largest_force_eV_per_A": 0.043}, "notes_on_the_results": {"warnings": ["Ca₅P₃O₁₂F's bare levels, and so the dipole, are those of its partly filled plane, and may be far from a real surface's. So may the line-up, where the crystals hardly bond.", "The joined cell has rearranged, moving an atom of O in Ca₅P₃O₁₂F by 1.2 Å, and another search could end elsewhere."]}, "run_times": ["structure search with the learned potential PET-MAD and D3 (288 atoms): 839 s on 16 vCPUs (Intel Xeon).", "r²SCAN+rVV10 potentials and edges of a bulk crystal in our DFT code, 2 runs (5 to 42 atoms): 5 to 20 s each on 16 vCPUs (AMD EPYC).", "HSE06 band edges of a bulk crystal in our DFT code (5 atoms): 8 s on 16 vCPUs (AMD EPYC).", "HSE06 band edges of a bulk crystal in our DFT code (42 atoms): 17 s on 60 vCPUs (AMD EPYC).", "r²SCAN+rVV10 relaxation of a slab in our DFT code, 3 runs (120 to 288 atoms): 146 to 1,822 s each on 16 vCPUs (AMD EPYC, Intel Xeon).", "r²SCAN+rVV10 single point of a slab in our DFT code (288 atoms): 302 s on 60 vCPUs (Intel Xeon).", "r²SCAN+rVV10 single point of a slab in our DFT code, 2 runs (120 to 168 atoms): 118 to 144 s each on 16 vCPUs (AMD EPYC)."]}